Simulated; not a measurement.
{"material": "P4/nmm LaCuOS(102) on F-43m BeTe(110)", "family": "junctions of semiconductors and insulators", "design": {"substrate": "BeTe", "film": "LaCuOS", "fit": 1}, "method": "One abrupt interface between two stoichiometric slabs in vacuum, at 0 K, with the film strained to the substrate. Indices are on the axes of each space group's standard setting. Each crystal was relaxed beforehand in r²SCAN+rVV10 in VASP. The learned potential PET-MAD ranked its faces and endings, and with D3 chose the arrangement, and but for magnetic metals and some other magnets set the film's thinning and inner displacements and each slab's far face, which DFT holds as they are. r²SCAN+rVV10 in our DFT code (PAW, 480 eV, dipole correction) relaxed up to 6 Å on each side of the interface, and the same atoms of each slab alone, for up to three pairs of endings. The values are those of the pair with the highest work of separation less the cost of its two cuts, which is the potential's less what the bare slabs gain in DFT. Band edges are those of the unstrained bulk crystals in HSE06, plus any spin–orbit shift from r²SCAN in VASP, lined up by the atoms' potentials in each slab's middle, and followed to the interface along any field there.", "check_against_measurements": {"summary": "The valence offsets were compared with published measurements on 103 pairs, whatever face was measured, and the conduction offsets on 40, many of them derived from measured gaps. They were 0.91 and 0.93 eV off (root mean square). Half of the valence offsets were within 0.38 eV, but 19 missed by over 1 eV, and the worst by 3.9 eV. Sorted afterwards, those with a face that is said to be made neutral by a partly filled plane, or with a warning of a field, did no better than predicting no change, and those with a gap of over 6 eV were about 1.2 eV off. The work and the dipole are unchecked. About a fifth of the library was added after this comparison: most of its magnets, ordered alloys and semimetals, every crystal of over 24 atoms, and those with Pr, Nd or a noble gas.", "properties": {"valence offset": {"bar": "missed, with a mean error in a change of 0.92 eV, against a bar of 0.35 and 1.76 for predicting no change", "least_change_taken_as_resolved": "0.95 eV"}, "conduction offset": {"bar": "missed, with a mean error in a change of 0.70 eV, against a bar of 0.35 and 1.42 for predicting no change", "least_change_taken_as_resolved": "0.95 eV"}}}, "known_limit": "Our DFT code often warns that a k-mesh, which is shifted off Γ, lacks the crystal's symmetry. For 107 bulk crystals with that warning, the HSE06 gaps were within 0.1 eV of VASP's. Its effect on the slabs is untested.", "warnings": ["Nothing tests how far the two crystals would react in time, or whether this interface could be grown. Other faces, endings or oxygen contents can give very different values."], "substrate": {"formula": "BeTe", "space_group": "F-43m", "lattice_lengths_A": [5.645, 5.645, 5.645], "face": "(110)", "cells_in_the_ending": 1, "outer_planes_before_relaxing": "BeTe, BeTe at 2.0 Å", "on_the_relaxed_bare_face": "each element's outermost atom lies at a depth of 0.0 Å for Te and 0.6 Å for Be", "hse06_gap_eV": 2.38, "r2scan_rvv10_gap_without_spin_orbit_coupling_eV": 2.3, "spin_orbit_coupling_included": true, "bare_ionisation_energy_eV": 5.42, "bare_electron_affinity_eV": 3.03}, "film": {"formula": "LaCuOS", "space_group": "P4/nmm", "lattice_lengths_A": [3.965, 3.965, 8.464], "face": "(102)", "cells_in_the_ending": 1, "outer_planes_before_relaxing": "CuO, LaS at 0.6 Å, LaS at 0.9 Å, CuO at 1.4 Å", "on_the_relaxed_bare_face": "each element's outermost atom lies at a depth of 0.0 Å for O, 0.6 Å for Cu, 0.6 Å for S and 0.8 Å for La", "note": "The lattice lengths are the unstrained crystal's, and the bare levels the strained film's.", "hse06_gap_eV": 2.86, "r2scan_rvv10_gap_without_spin_orbit_coupling_eV": 1.91, "spin_orbit_coupling_included": true, "bare_ionisation_energy_eV": 4.61, "bare_electron_affinity_eV": 1.75}, "fit": "1 cell of LaCuOS(102) on 2 of BeTe(110), with [010] along [1-10], in 45.1 Å² and 96 atoms; the film is strained by +0.7% and −2.7% in the plane and +1.1% along its normal", "values": {"valence_offset_eV": -0.35, "conduction_offset_eV": 0.12, "work_of_separation_J_per_m2": 1.04, "shortest_distance_across_A": 1.54, "interface_dipole_eV": -1.16, "alignment": "between types I and II, as the two conduction edges are nearly level"}, "standard_errors": {}, "definitions": {"valence_offset_eV": "The film's valence edge less the substrate's.", "conduction_offset_eV": "The film's conduction edge less the substrate's.", "work_of_separation_J_per_m2": "The energy to part the interface into two relaxed slabs, with the film still strained.", "shortest_distance_across_A": "The shortest distance between an atom of the substrate and one of the film.", "interface_dipole_eV": "How far joining raises the film's levels against the substrate's, from where a common vacuum level puts them."}, "search": ["the learned potential PET-MAD, with D3's dispersion, relaxed 32 placings, and has a work of separation of 1.07 J/m² for this one", "BeTe ends, before relaxing and in one cell of its face, in BeTe, BeTe at 2.0 Å", "LaCuOS ends, before relaxing and in one cell of its face, in CuO, LaS at 0.6 Å, LaS at 0.9 Å, CuO at 1.4 Å"], "other_endings": [], "bonding": "shortest distance across 1.54 Å (O–Be, the film's atom first); contacts within 1.17 times their covalent radii and 0.7 Å of both atoms' shortest: O–Be 2.2 per nm² at 1.54 Å, La–Te 6.7 per nm² at 3.42–3.69 Å", "structure": {"cell_A": [[3.992, 0.0, 0.0], [0.0, 11.29, 0.0], [0.0, 0.0, 53.76]], "symbols": "Be Te Be Te Be Te Be Te Be Te Be Te Be Te Be Te Be Te Be Te Be Te Be Te Be Te Be Te Be Te Be Te Be Te Be Te Be Te Be Te Cu O S La La S Cu O Cu O S La La S Cu O Cu O S La La S Cu O Cu O S La La S Cu O Cu O S La La S Cu O Cu O S La La S Cu O Cu O S La La S Cu O", "substrate_atoms": 40, "positions_from_the_learned_potential_A": [[2.0, 2.41, 7.87], [0.01, 1.3, 7.22], [0.0, 0.01, 9.31], [2.0, 4.24, 9.39], [2.0, 2.81, 11.38], [0.0, 1.4, 11.35], [0.0, 0.0, 13.35], [2.0, 4.23, 13.35], [2.0, 2.82, 15.35], [0.0, 1.41, 15.35], [0.0, 0.0, 17.34], [2.0, 4.23, 17.34], [2.0, 2.82, 19.34], [0.0, 1.41, 19.34], [3.99, 11.28, 21.3], [1.99, 4.24, 21.32], [1.99, 2.84, 23.31], [3.99, 1.43, 23.3], [3.99, 10.91, 24.79], [1.99, 4.21, 25.29], [2.0, 8.06, 7.87], [0.01, 6.95, 7.22], [0.0, 5.66, 9.31], [2.0, 9.88, 9.39], [2.0, 8.46, 11.38], [0.0, 7.04, 11.35], [0.0, 5.64, 13.35], [2.0, 9.88, 13.35], [2.0, 8.47, 15.35], [0.0, 7.06, 15.35], [0.0, 5.64, 17.34], [2.0, 9.88, 17.34], [2.0, 8.47, 19.34], [0.0, 7.06, 19.34], [3.99, 5.65, 21.36], [1.99, 9.88, 21.3], [1.99, 8.44, 23.27], [3.99, 7.05, 23.36], [3.99, 5.76, 25.51], [1.99, 9.77, 25.33], [1.99, 6.12, 45.94], [1.99, 0.36, 46.54], [1.99, 8.39, 45.91], [1.99, 2.56, 45.8], [3.99, 10.72, 45.76], [3.99, 5.03, 45.65], [3.99, 7.45, 44.9], [3.99, 1.64, 45.03], [1.99, 8.64, 43.57], [1.99, 2.96, 43.55], [2.0, 10.94, 43.03], [1.99, 5.24, 42.93], [3.99, 2.04, 42.67], [3.99, 7.67, 42.56], [3.99, 9.98, 42.1], [3.99, 4.3, 42.1], [1.99, 11.26, 40.67], [1.99, 5.64, 40.64], [1.99, 2.27, 40.12], [1.99, 7.88, 40.04], [3.99, 4.72, 39.79], [3.99, 10.33, 39.71], [3.99, 1.34, 39.16], [3.99, 6.97, 39.19], [1.99, 2.61, 37.75], [1.99, 8.27, 37.72], [1.99, 4.91, 37.19], [1.99, 10.52, 37.12], [3.99, 7.36, 36.87], [3.99, 1.68, 36.79], [3.99, 3.98, 36.24], [3.99, 9.61, 36.26], [1.99, 5.25, 34.82], [1.99, 10.91, 34.8], [1.99, 7.55, 34.27], [1.99, 1.87, 34.19], [3.99, 10.0, 33.94], [3.99, 4.32, 33.86], [3.99, 6.62, 33.31], [3.99, 0.95, 33.34], [1.99, 7.84, 31.89], [1.99, 2.31, 31.86], [2.0, 10.19, 31.52], [1.99, 4.54, 31.19], [3.99, 1.34, 31.06], [3.98, 6.87, 30.92], [0.01, 9.18, 30.63], [3.99, 3.6, 30.31], [2.0, 10.39, 29.2], [1.99, 5.02, 28.77], [2.0, 1.44, 28.4], [1.99, 7.21, 27.98], [3.98, 3.91, 28.04], [3.99, 9.4, 28.31], [0.01, 0.39, 28.04], [3.99, 6.31, 26.94]], "relaxed_positions_A": [[2.0, 2.41, 7.87], [0.01, 1.3, 7.22], [0.0, 0.01, 9.31], [2.0, 4.24, 9.39], [2.0, 2.81, 11.38], [0.0, 1.4, 11.35], [0.0, 0.0, 13.35], [2.0, 4.23, 13.35], [2.0, 2.82, 15.35], [0.0, 1.41, 15.35], [0.0, 0.0, 17.34], [2.0, 4.23, 17.34], [2.0, 2.82, 19.34], [0.0, 1.41, 19.34], [3.99, 11.28, 21.3], [1.99, 4.23, 21.32], [1.99, 2.84, 23.33], [3.99, 1.42, 23.31], [3.99, 10.9, 24.82], [1.99, 4.21, 25.3], [2.0, 8.06, 7.87], [0.01, 6.95, 7.22], [0.0, 5.66, 9.31], [2.0, 9.88, 9.39], [2.0, 8.46, 11.38], [0.0, 7.04, 11.35], [0.0, 5.64, 13.35], [2.0, 9.88, 13.35], [2.0, 8.47, 15.35], [0.0, 7.06, 15.35], [0.0, 5.64, 17.34], [2.0, 9.88, 17.34], [2.0, 8.47, 19.34], [0.0, 7.06, 19.34], [3.99, 5.64, 21.35], [1.99, 9.88, 21.31], [1.99, 8.44, 23.27], [3.99, 7.05, 23.35], [3.99, 5.76, 25.52], [1.99, 9.74, 25.34], [2.0, 6.12, 45.98], [2.0, 0.36, 46.57], [1.99, 8.39, 45.95], [1.99, 2.56, 45.84], [3.99, 10.72, 45.8], [3.99, 5.03, 45.69], [3.99, 7.45, 44.94], [3.99, 1.64, 45.07], [1.99, 8.64, 43.61], [1.99, 2.96, 43.59], [2.0, 10.94, 43.07], [1.99, 5.24, 42.97], [3.99, 2.04, 42.71], [3.99, 7.67, 42.6], [3.99, 9.98, 42.14], [3.99, 4.3, 42.14], [1.99, 11.26, 40.71], [1.99, 5.64, 40.68], [1.99, 2.27, 40.16], [1.99, 7.88, 40.08], [3.99, 4.72, 39.83], [3.99, 10.33, 39.75], [3.99, 1.34, 39.2], [3.99, 6.97, 39.22], [1.99, 2.61, 37.79], [1.99, 8.27, 37.76], [1.99, 4.91, 37.23], [1.99, 10.52, 37.16], [3.99, 7.36, 36.9], [3.99, 1.68, 36.83], [3.99, 3.98, 36.28], [3.99, 9.61, 36.3], [1.99, 5.25, 34.86], [1.99, 10.91, 34.84], [1.99, 7.55, 34.31], [1.99, 1.87, 34.23], [3.99, 10.0, 33.98], [3.99, 4.32, 33.9], [3.99, 6.62, 33.35], [3.99, 0.96, 33.38], [1.99, 7.85, 31.91], [1.99, 2.31, 31.89], [1.99, 10.19, 31.52], [1.99, 4.55, 31.22], [3.99, 1.34, 31.09], [3.99, 6.88, 30.94], [0.0, 9.17, 30.6], [3.99, 3.61, 30.34], [1.99, 10.4, 29.19], [1.99, 5.02, 28.78], [1.99, 1.45, 28.39], [1.99, 7.21, 28.02], [3.99, 3.9, 28.06], [3.99, 9.44, 28.31], [-0.0, 0.42, 28.03], [3.99, 6.33, 26.95]], "largest_force_eV_per_A": 0.072}, "run_times": ["structure search with the learned potential PET-MAD and D3 (96 atoms): 123 s on 16 vCPUs (AMD EPYC).", "r²SCAN+rVV10 potentials and edges of a bulk crystal in our DFT code, 2 runs (2 to 8 atoms): 4 s each on 16 vCPUs (AMD EPYC).", "HSE06 band edges of a bulk crystal in our DFT code, 2 runs (2 to 8 atoms): 6 to 9 s each on 16 vCPUs (AMD EPYC, Intel Xeon).", "r²SCAN+rVV10 relaxation of a slab in our DFT code, 3 runs (40 to 96 atoms): 54 to 240 s each on 16 vCPUs (Intel Xeon).", "r²SCAN+rVV10 single point of a slab in our DFT code, 3 runs (40 to 96 atoms): 26 to 152 s each on 16 vCPUs (Intel Xeon)."]}